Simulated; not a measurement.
{"series": "Paramagnetic pairs with N on a site of As in zinc-blende GaAs, at the charge -1", "what_changes": "its partner (a small v is a vacancy)", "about": "These values are gathered from the members' own records, and the series may have further members that aren't given here. A pair of members is compared in the methods that have both. The methods disagree on it if two put it in opposite orders, each by more than any stated margin, and it's otherwise too close to tell if one is within that margin. Signs are counted likewise. A percentage is null where the mean size is within the margin. Agreement between methods doesn't show that they're right.", "quantities": [{"quantity": "the principal hyperfine coupling of ⁷⁵As, for the shell and along the axis where it's largest in HSE06, in MHz", "methods_and_checks": ["These are calculated by DFT in VASP, in HSE06, a dielectric-dependent PBE0, r²SCAN and PBEsol, all at HSE06's static structure, with no spin–orbit coupling. Even in the hybrids, a small isotropic part can be off by tens of per cent or more for that reason, as each record's tests on radicals show. Each cell has one k-point. For the same spin density a coupling goes as 1/S. Against measured couplings, HSE06's median error in size was 7% for nuclei other than transition-metal guests' own, which passed our check, and 39% for those, which missed it: d³ and d⁵ ions were too small, and the d⁷ and d⁸ ions of Co, Ni and Cu too large."], "members": [{"member": "Ga_As, S = 1/2", "HSE06": 95.7, "DD-PBE0": 86.8, "r²SCAN": 102.0, "PBEsol": 83.7}, {"member": "v_Ga, S = 1", "note": "another state is close. In PBEsol this coupling differs between the one k-point and a mesh by 27% of the larger.", "HSE06": 362.0, "DD-PBE0": 266.0, "r²SCAN": 299.0, "PBEsol": 166.0}], "agreement": {"margin": 1.0, "all methods": {"on_each_member's_sign": {"agree": 2, "disagree": 0}, "on_each_pair's_order": {"agree": 1, "disagree": 0}}, "DD-PBE0 against HSE06": {"on_each_member's_sign": {"agree": 2, "disagree": 0}, "on_each_pair's_order": {"agree": 1, "disagree": 0}, "mean_difference": -52.5, "mean_absolute_difference_as_percent_of_the_mean_size": 22.9, "mean_absolute_difference_in_changes_between_members_as_percent_of_their_mean_size": 32.7}, "r²SCAN against HSE06": {"on_each_member's_sign": {"agree": 2, "disagree": 0}, "on_each_pair's_order": {"agree": 1, "disagree": 0}, "mean_difference": -28.4, "mean_absolute_difference_as_percent_of_the_mean_size": 15.1, "mean_absolute_difference_in_changes_between_members_as_percent_of_their_mean_size": 26.0}, "PBEsol against HSE06": {"on_each_member's_sign": {"agree": 2, "disagree": 0}, "on_each_pair's_order": {"agree": 1, "disagree": 0}, "mean_difference": -104.0, "mean_absolute_difference_as_percent_of_the_mean_size": 45.4, "mean_absolute_difference_in_changes_between_members_as_percent_of_their_mean_size": 69.1}}}, {"quantity": "the principal hyperfine coupling of ⁶⁹Ga, for the shell and along the axis where it's largest in HSE06, in MHz", "methods_and_checks": ["These are calculated by DFT in VASP, in HSE06, a dielectric-dependent PBE0, r²SCAN and PBEsol, all at HSE06's static structure, with no spin–orbit coupling. Even in the hybrids, a small isotropic part can be off by tens of per cent or more for that reason, as each record's tests on radicals show. Each cell has one k-point. For the same spin density a coupling goes as 1/S. Against measured couplings, HSE06's median error in size was 7% for nuclei other than transition-metal guests' own, which passed our check, and 39% for those, which missed it: d³ and d⁵ ions were too small, and the d⁷ and d⁸ ions of Co, Ni and Cu too large."], "members": [{"member": "Ga_As, S = 1/2", "note": "In PBEsol this coupling differs between the one k-point and a mesh by 14% of the larger.", "HSE06": 591.0, "DD-PBE0": 510.0, "r²SCAN": 523.0, "PBEsol": 463.0}, {"member": "v_Ga, S = 1", "note": "another state is close", "HSE06": -26.9, "DD-PBE0": -19.9, "r²SCAN": -21.2, "PBEsol": -11.8}], "agreement": {"margin": 1.0, "all methods": {"on_each_member's_sign": {"agree": 2, "disagree": 0}, "on_each_pair's_order": {"agree": 1, "disagree": 0}}, "DD-PBE0 against HSE06": {"on_each_member's_sign": {"agree": 2, "disagree": 0}, "on_each_pair's_order": {"agree": 1, "disagree": 0}, "mean_difference": -37.0, "mean_absolute_difference_as_percent_of_the_mean_size": 14.2, "mean_absolute_difference_in_changes_between_members_as_percent_of_their_mean_size": 14.2}, "r²SCAN against HSE06": {"on_each_member's_sign": {"agree": 2, "disagree": 0}, "on_each_pair's_order": {"agree": 1, "disagree": 0}, "mean_difference": -31.1, "mean_absolute_difference_as_percent_of_the_mean_size": 11.9, "mean_absolute_difference_in_changes_between_members_as_percent_of_their_mean_size": 11.9}, "PBEsol against HSE06": {"on_each_member's_sign": {"agree": 2, "disagree": 0}, "on_each_pair's_order": {"agree": 1, "disagree": 0}, "mean_difference": -56.5, "mean_absolute_difference_as_percent_of_the_mean_size": 23.2, "mean_absolute_difference_in_changes_between_members_as_percent_of_their_mean_size": 23.2}}}]}